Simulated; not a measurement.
{"reaction": "Si(CH3)4 + NH2 → Si(CH2)(CH3)3 + NH3", "what": "Abstraction in the gas: NH2 takes H from C.", "about": "One reaction of two uncharged molecules in the gas. The first is a precursor for atomic layer or chemical vapour deposition, a fragment of one or the product of its earlier exchanges, and the other a co-reactant, etchant, by-product or radical that it may meet. Such reactions run where doses overlap, and are only analogues of those on a surface. The reaction was listed by rule, so the same pair may react faster in another way, and its molecules may never have been made. Each is taken as a monomer, though some, such as BH3 and many of Al's, dimerise. Formulas show which atoms are joined, and no multiple bonds.", "method": {"program": "PySCF 2.15.1, in Gaussian basis sets with density fitting. Elements beyond Kr have scalar-relativistic core potentials, and lighter ones no relativity.", "search": "The learned potential OrbMol-v2 searched each molecule's shapes, conformers and spins. It sought the path from random guesses with the bonds half made, and by drawing the free molecules together, and followed each saddle down on both sides. Isomers of one complex are taken to interconvert freely.", "structures": "The lowest few forms of each molecule and the lowest path's saddles were relaxed in ωB97X-D3(BJ), in def2-TZVP with def2-SVP on C and H. So were that path's intermediates, and the reactants' complex and the deepest one where the potential binds them by over 34 kJ/mol, in one whole spin. That functional also gave the harmonic vibrations (by finite differences), the dipoles, the Mayer bond orders and the Hirshfeld charges, whose free atoms are spherical, spin-restricted Hartree–Fock ones.", "energies": "Single points on those structures in def2-TZVPD, with no counterpoise correction. ωB97M-V is the main method, and each molecule has the spin that is lowest in it. Open shells are unrestricted, and so is a singlet saddle, pair's complex or molecule with a partly filled d shell, where ωB97X-D3(BJ) finds that lower. Those states were tested for stability only in that functional, from which the others start. The d⁰ molecules of Cr, Ru and Os were tested too, unless a doubt says otherwise, but are taken as open shells only where all four functionals prefer that by 8 kJ/mol or more, since exact exchange favours it. Other singlet molecules are restricted and untested. r²SCAN has no exact exchange, and usually puts barriers too low. Spin–orbit coupling is left out, but for the levels of free O, OH and halogen atoms, which are from separate first-order PBE0 runs in our DFT code.", "CCSD(T)": "On restricted Hartree–Fock orbitals with a frozen core, in def2-TZVPP, plus MP2's change on going to def2-QZVPP. It isn't extrapolated to a complete basis. Transition metals' outer s and p shells, and the d shells of Ga to Br and In to I, are correlated in these valence bases with no counterpoise correction, which overbinds their saddles and complexes (by up to 26 kJ/mol, or 39%, in a few tests in MP2).", "thermal_terms": "Ideal gases at 1 bar, of rigid rotors with unscaled harmonic vibrations, each in one conformer. The entropy of modes under about 100 cm⁻¹ is damped by Grimme's formula. All the methods share these terms.", "rates": "Transition-state theory from the free reactants over each saddle, with Eckart's tunnelling. That is in series with their meeting, as hard spheres 5 Å across, and with the products' parting, by detailed balance with such a meeting (or for a single product, with its falling apart at kT/h). They're forward rates, in the limit of high pressure, with any complex in a steady state. An error of 10 kJ/mol changes one eightfold at 300 °C. The shared entropies' error can be tenfold too, and isn't in the spread."}, "known_errors": ["Against measurements on small molecules, ωB97M-V missed three of our five marks. Its reaction enthalpies are off by 7 kJ/mol on average (8%) in 27 cases with no transition metal, which passed, and by 20 (24%) in 14 with one, which missed. Its 16 rates of abstraction are off threefold on average, which passed. Its 12 other rates are off twentyfold, and their changes between like cases by 106%, which missed. The worst are its only two of transition metals: Ti(NMe2)4 with NH3 is ten million times too slow, for no known reason, and Fe(CO)4 with H2, which changes spin, 20,000 times too fast. Its 20 activation energies are off by 7 kJ/mol (42%), which missed. In that order CCSD(T), which lacks that Ti case, is off by 6%, 16%, elevenfold, eightfold and 21%. Four more cases have no calculated rate. Nearly all the rates are of silanes and germanes, and none is of Mo, W, Ru, Rh or Ir, nor of an exchange between centres, a silylation, an addition to an oxo or a transfer of O.", "In 47 random cases with a rate, most of them small, a separate search from other random starts gave one over ten times higher in 1 (2%), by 300,000 times, and over ten times lower in 2.", "DFT refines only the potential's lowest saddle for a stage, unless that fails. "], "molecules": {"Si(CH3)4": {"spin": "singlet", "reacting_bonds": ["C–H 1.10 Å, order 0.93"], "charges_e": ["C -0.24"], "dipole_D": 0.0, "symmetry_number": 12}, "NH2": {"spin": "doublet", "dipole_D": 1.95, "symmetry_number": 2}, "Si(CH2)(CH3)3": {"spin": "doublet", "dipole_D": 0.05, "symmetry_number": 1}, "NH3": {"spin": "singlet", "reacting_bonds": ["N–H 1.01 Å, order 1.00"], "charges_e": ["N -0.33"], "dipole_D": 1.7, "symmetry_number": 3}}, "reaction_enthalpy_at_298_K_kJ_mol": {"ωB97M-V": -22.3, "PW6B95-D3(BJ)": -22.3, "PBE0-D3(BJ)": -23.2, "r²SCAN-D4": -24.3, "CCSD(T)": -24.0, "range": "2.0 kJ/mol, 9% of their mean size", "signs": "agree"}, "of_which_zero_point_kJ_mol": 3.7, "reaction_entropy_at_298_K_J_mol_K": 30.6, "ωB97M-V_reaction_free_energy_at_1_bar_kJ_mol": {"100 °C": -33.4, "200 °C": -36.1, "300 °C": -38.7, "400 °C": -41.2}, "paths": [{"whole_spin": "doublet", "tries": 200, "path": "The lowest found. A lower one may exist.", "stages": [{"saddle_between": "the reactants' complex and the products' complex, by descents on the potential, whose saddle is like this one", "imaginary_mode_cm-1": "1783i", "enthalpy_over_the_free_reactants_at_298_K_kJ_mol": {"ωB97M-V": 33.2, "PW6B95-D3(BJ)": 24.3, "PBE0-D3(BJ)": 17.1, "r²SCAN-D4": 11.2, "CCSD(T)": 34.4, "range": "23.2 kJ/mol, 97% of their mean size", "signs": "agree"}, "of_which_zero_point_kJ_mol": -2.4, "entropy_at_298_K_J_mol_K": -117.9, "parting": ["C–H 1.30 Å, order 0.56"], "forming": ["N–H 1.30 Å, order 0.51"], "charge_on_the_first_reactants_atoms_e": 0.05, "spin_on_them": 0.47, "structure_Å": "C 0.00 0.00 0.00; H -0.03 0.05 -1.10; H 0.91 -0.55 0.29; H -0.87 -0.58 0.34; Si -0.02 1.71 0.76; C -1.61 2.56 0.25; H -1.82 3.53 0.71; H -1.82 2.59 -0.83; H -2.49 1.75 0.75; C 1.46 2.70 0.16; H 1.46 3.71 0.59; H 1.46 2.79 -0.94; H 2.40 2.21 0.46; C 0.00 1.59 2.63; H -0.87 1.02 2.98; H -0.02 2.59 3.09; H 0.91 1.07 2.98; N -3.48 1.03 1.19; H -4.01 0.92 0.32; H -4.00 1.76 1.70"}]}], "rates": {"°C": [100, 200, 300, 400], "log10_rate_constant_cm3_per_molecule_and_s": {"ωB97M-V": [-16.3, -15.7, -15.1, -14.7], "PW6B95-D3(BJ)": [-15.2, -14.7, -14.3, -14.0], "PBE0-D3(BJ)": [-14.3, -13.9, -13.7, -13.4], "r²SCAN-D4": [-13.5, -13.3, -13.2, -13.0], "CCSD(T)": [-16.5, -15.8, -15.2, -14.8], "range": [3.0, 2.5, 2.0, 1.8]}, "ωB97M-V_log10_chance_per_collision": [-7.1, -6.5, -6.0, -5.6], "ωB97M-V_limited_at_300_°C_by": "a saddle", "ωB97M-V_tunnelling_factor_at_the_highest_saddle": [9.2, 3.8, 2.5, 1.9]}, "run_times": ["search over shapes, conformers and spins, with the learned potential OrbMol-v2, 4 runs (3 to 17 atoms): 9 to 30 s each on 4 vCPUs (AMD EPYC).", "ωB97X-D3(BJ) relaxations and vibrations, and single points in four functionals, in PySCF (17 atoms): 282 s on 8 vCPUs (AMD EPYC).", "ωB97X-D3(BJ) relaxations and vibrations, and single points in four functionals, in PySCF, 3 runs (3 to 16 atoms): 12 to 854 s each on 4 vCPUs (AMD EPYC).", "search for a reaction's path, with the learned potential OrbMol-v2, 2 runs (20 atoms): 378 to 467 s each on 16 vCPUs (AMD EPYC).", "ωB97X-D3(BJ) saddle search and vibrations, and single points in four functionals, in PySCF (20 atoms): 903 s on 8 vCPUs (AMD EPYC).", "CCSD(T) in a triple-zeta basis, and MP2 in that and a quadruple-zeta one, in PySCF (20 atoms): 7,575 s on 32 vCPUs (AMD EPYC).", "CCSD(T) in a triple-zeta basis, and MP2 in that and a quadruple-zeta one, in PySCF, 2 runs (16 to 17 atoms): 1,135 to 2,782 s each on 16 vCPUs (AMD EPYC).", "CCSD(T) in a triple-zeta basis, and MP2 in that and a quadruple-zeta one, in PySCF, 2 runs (3 to 4 atoms): 8 to 11 s each on 4 vCPUs (AMD EPYC)."]}